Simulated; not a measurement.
{"formula": "Y3Mn2Ru4", "space_group": "P-1", "property": "Bader charges", "method": {"name": "r²SCAN, with Bader's analysis of the density", "program": "our DFT code", "known_error": "In our tests on over 100 crystals, our DFT code's and VASP's mean charges of an element differed by 0.01 e in the median, and by about 0.3 e at most, in perchlorates, where our DFT code's match a calculation with all the electrons."}, "notes": ["Sites are numbered by element in the order of the structure's list, and are given only where an element's atoms differ by 0.05 e or more.", "A Bader charge is not an oxidation state: in a salt it's usually smaller, and in an alloy it also counts how the atoms share the space.", "Our own script averages the atoms' charges, and gives any maximum of the density on a bond between two like atoms of a non-metal or metalloid to those atoms.", "Electrons between the atoms, as in an electride, count as an atom's unless the density has a maximum there.", "The remaining notes are on the crystal's structure and ground state.", "r²SCAN can give a metal moments that are too large, or that the real one lacks, and can choose the wrong order."], "structure": {"cell": {"a": 5.302, "b": 5.286, "c": 13.176, "alpha": 89.09, "beta": 89.55, "gamma": 60.94}, "sites": [["Y", "2i", 0.1658, 0.1646, 0.4602], ["Y", "2i", 0.1651, 0.1655, 0.213], ["Y", "2i", 0.4916, 0.5018, 0.1302], ["Mn", "1a", 0, 0, 0], ["Mn", "1c", 0, 0.5, 0], ["Mn", "2i", 0.3323, 0.3374, 0.6657], ["Ru", "1d", 0.5, 0, 0], ["Ru", "1h", 0.5, 0.5, 0.5], ["Ru", "2i", 0.1671, 0.665, 0.3353], ["Ru", "2i", 0.1744, 0.1685, 0.8354], ["Ru", "2i", 0.3287, 0.8414, 0.6672]], "relaxed_in": "r²SCAN", "starting_structure": "a guess, made by putting other elements into another crystal's structure, and relaxing or resizing it with learned potentials"}, "values": {"mean_charges_e": {"Y": 1.55, "Mn": 0.04, "Ru": -1.18}, "charges_of_unlike_sites_e": {"Mn1": -0.06, "Mn2": -0.07, "Mn3": 0.14, "Ru1": -1.34, "Ru2": -1.11, "Ru3": -1.11, "Ru4": -1.26, "Ru5": -1.12}, "mean_basin_volumes_Å3": {"Y": 14.9, "Mn": 15.2, "Ru": 21.5}}, "ground_state": {"method": "r²SCAN", "program": "our DFT code", "energy_above_hull_meV_per_atom": 0, "magnetic_order": "ferrimagnetic"}, "run_times": {"this_property": ["Our DFT code, r²SCAN single point with Bader charges (18 atoms, 288 k-points, spin-polarised): 1.9 min on 16 vCPUs (AMD EPYC)."]}}